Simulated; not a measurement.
{"formula": "KMnSe2", "space_group": "P-1", "property": "magnetic ground state among collinear orders", "method": {"name": "r²SCAN+rVV10", "program": "dft", "known_error": "On insulators without a U in our tests, it told rightly whether a magnet has a net moment or is an antiferromagnet in 124 of 135, missed measured ordered moments by 0.4 μB on average, and gave an order to 9 of 22 that really have none. Its competing phases and elements may have used any of our builds. Put on one zero, their energies agreed within 0.13 meV per atom in nine of ten, but about one magnetic run in fifty ended in another state."}, "notes": ["The moments are spins alone, and a site's is that within a sphere whose radius is about 0.4 of its atom's shortest bond.", "Without a U, the gap in r²SCAN+rVV10 of a compound with moments on an open d shell can be several times too narrow."], "caution": "Some of these results are doubtful; see the notes after them.", "structure": {"cell": {"a": 6.135, "b": 6.511, "c": 6.685, "alpha": 102.49, "beta": 105.44, "gamma": 109.48}, "sites": [["K", "2i", 0.2111, 0.3791, 0.1778], ["Mn", "2i", 0.2466, 0.9879, 0.5129], ["Se", "2i", 0.1649, 0.315, 0.6599], ["Se", "2i", 0.37, 0.9251, 0.2015]], "relaxed_in": "r²SCAN+rVV10", "starting_structure": "a guess, made by putting other elements into another crystal's structure, and relaxing or resizing it with learned potentials"}, "values": {"magnetic_order": "antiferromagnetic", "kind_of_order_is_decided_in_this_method": true, "net_moment_μB_per_formula_unit": 0.0, "site_moments_μB": {"Mn": [3.52, -3.52]}, "list_of_orders": [{"order": "spins opposed in all of the Mn–Mn pairs at 3.08 Å, none at 6.14 Å and all at 6.18 Å", "energy_meV_per_magnetic_atom": -123}, {"order": "the ground state's order (spins opposed in all of the Mn–Mn pairs at 3.08 Å, none at 6.14 Å and half at 6.18 Å)", "energy_meV_per_magnetic_atom": -119}, {"order": "spins opposed in all of the Mn–Mn pairs at 3.08 Å, none at 6.14 Å and none at 6.18 Å", "energy_meV_per_magnetic_atom": -119}, {"order": "spins opposed in half of the Mn–Mn pairs at 3.08 Å, all at 6.14 Å and none at 6.18 Å", "energy_meV_per_magnetic_atom": -6.9}, {"order": "parallel spins", "energy_meV_per_magnetic_atom": 0}]}, "ground_state": {"method": "r²SCAN+rVV10", "program": "dft", "energy_above_hull_meV_per_atom": 84}, "notes_on_the_results": {"notes": ["By their coarse meshes of k-points, the list's energies can be several meV off.", "The crystal's relaxation began in space group C2/c with 8 atoms in the primitive cell, and didn't keep that symmetry.", "Spins are opposed in all of the Mn–Mn pairs at 3.04 Å and in all at 3.11 Å. The spins form alternating (2 −1 0) layers, 3.0 Å apart.", "This is the lowest state found from 23 collinear starts. The list's distances and energies, per Mn, are from rougher runs with fewer k-points, on one structure from earlier in the search, far from the final one. With the two compared states relaxed and with the full k-points, this state lies 47 meV per Mn below parallel spins. The order that is lowest in the list ends 0.2 meV per Mn above this one. The list leaves out further states, from −2.9 up. In the list, the states at −6.9 and 0 are metals."]}}